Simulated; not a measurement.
{"formula": "Y3WO6(BO3)", "space_group": "P6_3", "property": "phonon spectrum", "method": {"name": "harmonic phonons by finite displacements in r²SCAN", "program": "The DFT code for the forces and phonopy 4.13 for the interpolation, with our own scripts for the force constants and sums", "known_error": "In our tests of r²SCAN on insulators without moments, the highest optical frequency at Γ, without any longitudinal shift, was typically 1.3% from the measured one (91 crystals) and the entropy at 298 K 1.2% (62), with nine in ten within about 6 and 4%, but one soft polar mode was 30% too low."}, "notes": ["The force constants are from frozen waves at 4 distinct wavevectors, on a superlattice that is at least 10 Å across.", "The LO–TO splitting is from Born charges and ε∞ found by perturbation theory with r²SCAN.", "The optical frequencies at Γ are without the shift of the longitudinal modes.", "The sums over the modes are given whether or not the crystal survives to each temperature, and leave out anharmonicity and thermal expansion.", "An instability between the calculated wavevectors could be missed, as could a weak one to a uniform strain.", "The Debye temperature is that of a Debye spectrum with the same mean frequency, and can lie far from the usual one, which rests on the sound waves.", "The dispersion's lines are in the reciprocal axes of the conventional cell, and run from Γ up to the wave that doubles the primitive cell. A point with * is interpolated, which is least sure for the lowest branches, and can make a real mode imaginary. At ζ = 0 the longitudinal modes have their shift for that direction.", "The values leave out spin–orbit coupling.", "The remaining notes are on the crystal's structure and ground state.", "In a wide-gap oxide of Ti, V, Nb, Ta, Mo or W, the gap in r²SCAN is typically 0 to 15% below the measured edge of absorption, by our tests."], "structure": {"cell": {"a": 8.467, "c": 5.341}, "sites": [["Y", "6c", 0.0822, 0.3579, 0], ["W", "2b", "1/3", "2/3", 0.4587], ["B", "2a", 0, 0, 0.3329], ["O", "6c", 0.0556, 0.1819, 0.3424], ["O", "6c", 0.1331, 0.6175, 0.2252], ["O", "6c", 0.1982, 0.733, 0.6668]], "relaxed_in": "r²SCAN", "starting_structure": "a guess, made by putting other elements into another crystal's structure, and relaxing or resizing it with learned potentials"}, "values": {"has_imaginary_modes": false, "highest_frequency_cm-1": 1382, "optical_frequencies_at_gamma_cm-1": [102, 110, 110, 111, 117, 119, 119, 132, 140, 140, 149, 157, 157, 165, 168, 168, 175, 175, 207, 207, 216, 221, 221, 221, 221, 234, 254, 255, 256, 256, 265, 265, 278, 291, 296, 296, 302, 302, 308, 314, 325, 325, 378, 378, 384, 393, 395, 402, 402, 442, 442, 498, 498, 504, 504, 546, 563, 563, 568, 568, 573, 584, 600, 600, 601, 616, 616, 674, 695, 695, 703, 703, 791, 833, 837, 952, 963, 1289, 1289, 1344, 1344], "highest_longitudinal_frequency_at_gamma_cm-1": 1382, "frequencies_at_zone_boundary_cm-1": {"M": [60, 67, 71, 72, 89, 94, 102, 120, 121, 128, 133, 138, 144, 147, 155, 159, 167, 170, 176, 180, 186, 198, 201, 211, 216, 218, 234, 243, 247, 250, 255, 262, 264, 267, 272, 280, 282, 285, 287, 293, 302, 309, 311, 318, 349, 380, 382, 387, 391, 392, 407, 441, 446, 462, 502, 514, 521, 528, 549, 556, 559, 566, 569, 571, 588, 588, 607, 618, 625, 625, 674, 676, 685, 712, 768, 791, 834, 836, 951, 963, 1288, 1291, 1346, 1377], "L": [80, 80, 92, 92, 108, 108, 124, 124, 128, 128, 140, 140, 150, 150, 163, 163, 173, 173, 187, 187, 195, 195, 207, 207, 215, 215, 233, 233, 242, 242, 249, 249, 251, 251, 257, 257, 304, 304, 316, 316, 320, 320, 343, 343, 350, 350, 361, 361, 415, 415, 422, 422, 461, 461, 502, 502, 515, 515, 548, 548, 563, 563, 566, 566, 598, 598, 610, 610, 643, 643, 684, 684, 699, 699, 757, 757, 842, 842, 957, 957, 1313, 1313, 1316, 1316], "A": [80, 80, 98, 98, 108, 108, 125, 125, 128, 128, 142, 142, 144, 144, 158, 158, 163, 163, 190, 190, 198, 198, 209, 209, 216, 216, 226, 226, 227, 227, 246, 246, 260, 260, 265, 265, 308, 308, 320, 320, 329, 329, 344, 344, 351, 351, 355, 355, 409, 409, 423, 423, 472, 472, 492, 492, 515, 515, 552, 552, 554, 554, 568, 568, 605, 605, 614, 614, 643, 643, 669, 669, 711, 711, 755, 755, 846, 846, 957, 957, 1312, 1312, 1313, 1313]}, "dispersion_cm-1": {"(ζ, 0, 0)": {"ζ = 0": [0, 0, 0, 102, 110, 110, 111, 117, 119, 120, 132, 140, 140, 149, 157, 159, 165, 168, 168, 175, 184, 207, 207, 216, 221, 221, 221, 234, 246, 254, 255, 256, 256, 265, 269, 278, 291, 296, 296, 303, 308, 311, 314, 325, 350, 378, 378, 384, 393, 395, 402, 442, 442, 465, 498, 504, 504, 540, 546, 563, 563, 568, 568, 573, 584, 600, 600, 601, 616, 626, 674, 695, 695, 703, 768, 791, 833, 837, 952, 963, 1289, 1289, 1344, 1382], "ζ = 1/4*": [34, 38, 60, 92, 96, 98, 105, 120, 121, 128, 136, 138, 142, 147, 151, 152, 168, 171, 176, 181, 186, 196, 202, 211, 219, 226, 232, 235, 246, 251, 256, 257, 264, 265, 271, 279, 285, 290, 295, 298, 303, 309, 312, 323, 350, 379, 380, 385, 392, 393, 405, 442, 444, 464, 499, 509, 512, 534, 552, 557, 559, 565, 570, 577, 581, 594, 605, 611, 617, 626, 674, 687, 689, 708, 768, 791, 833, 837, 952, 963, 1289, 1290, 1345, 1380], "ζ = 1/2": [60, 67, 71, 72, 89, 94, 102, 120, 121, 128, 133, 138, 144, 147, 155, 159, 167, 170, 176, 180, 186, 198, 201, 211, 216, 218, 234, 243, 247, 250, 255, 262, 264, 267, 272, 280, 282, 285, 287, 293, 302, 309, 311, 318, 349, 380, 382, 387, 391, 392, 407, 441, 446, 462, 502, 514, 521, 528, 549, 556, 559, 566, 569, 571, 588, 588, 607, 618, 625, 625, 674, 676, 685, 712, 768, 791, 834, 836, 951, 963, 1288, 1291, 1346, 1377]}, "(ζ, ζ, 0)": {"ζ = 0": [0, 0, 0, 102, 110, 110, 111, 117, 119, 120, 132, 140, 140, 149, 157, 159, 165, 168, 168, 175, 184, 207, 207, 216, 221, 221, 221, 234, 246, 254, 255, 256, 256, 265, 269, 278, 291, 296, 296, 303, 308, 311, 314, 325, 350, 378, 378, 384, 393, 395, 402, 442, 442, 465, 498, 504, 504, 540, 546, 563, 563, 568, 568, 573, 584, 600, 600, 601, 616, 626, 674, 695, 695, 703, 768, 791, 833, 837, 952, 963, 1289, 1289, 1344, 1382], "ζ = 1/3*": [66, 67, 67, 75, 75, 81, 115, 125, 128, 128, 140, 140, 140, 152, 152, 163, 163, 169, 173, 173, 191, 196, 196, 219, 222, 222, 222, 242, 242, 257, 257, 260, 262, 265, 276, 276, 279, 289, 289, 291, 301, 301, 310, 335, 335, 381, 381, 388, 391, 391, 408, 440, 454, 454, 508, 518, 518, 529, 548, 557, 557, 563, 563, 580, 587, 587, 614, 614, 627, 627, 666, 674, 698, 698, 770, 791, 835, 835, 951, 963, 1289, 1289, 1362, 1362], "ζ = 1/2": [60, 67, 71, 72, 89, 94, 102, 120, 121, 128, 133, 138, 144, 147, 155, 159, 167, 170, 176, 180, 186, 198, 201, 211, 216, 218, 234, 243, 247, 250, 255, 262, 264, 267, 272, 280, 282, 285, 287, 293, 302, 309, 311, 318, 349, 380, 382, 387, 391, 392, 407, 441, 446, 462, 502, 514, 521, 528, 549, 556, 559, 566, 569, 571, 588, 588, 607, 618, 625, 625, 674, 676, 685, 712, 768, 791, 834, 836, 951, 963, 1288, 1291, 1346, 1377]}, "(0, 0, ζ)": {"ζ = 0": [0, 0, 0, 102, 110, 110, 111, 117, 119, 119, 132, 140, 140, 149, 157, 157, 168, 168, 175, 175, 183, 207, 207, 218, 221, 221, 221, 221, 234, 255, 256, 256, 265, 265, 272, 291, 296, 296, 297, 303, 303, 309, 314, 325, 325, 378, 378, 384, 393, 402, 402, 442, 442, 491, 498, 498, 504, 504, 552, 563, 563, 568, 568, 584, 600, 600, 601, 616, 616, 630, 695, 695, 703, 703, 726, 791, 833, 861, 952, 965, 1289, 1289, 1344, 1344], "ζ = 1/4*": [46, 51, 94, 99, 100, 110, 114, 122, 129, 133, 137, 138, 140, 152, 155, 158, 161, 164, 181, 183, 197, 198, 208, 209, 211, 215, 222, 226, 229, 244, 254, 257, 258, 266, 272, 281, 302, 302, 311, 311, 313, 315, 320, 326, 349, 363, 370, 373, 406, 407, 427, 429, 437, 488, 490, 497, 498, 532, 549, 550, 565, 567, 567, 568, 599, 609, 613, 615, 620, 641, 666, 690, 706, 712, 732, 781, 836, 856, 953, 962, 1295, 1295, 1333, 1334], "ζ = 1/2": [80, 80, 98, 98, 108, 108, 125, 125, 128, 128, 142, 142, 144, 144, 158, 158, 163, 163, 190, 190, 198, 198, 209, 209, 216, 216, 226, 226, 227, 227, 246, 246, 260, 260, 265, 265, 308, 308, 320, 320, 329, 329, 344, 344, 351, 351, 355, 355, 409, 409, 423, 423, 472, 472, 492, 492, 515, 515, 552, 552, 554, 554, 568, 568, 605, 605, 614, 614, 643, 643, 669, 669, 711, 711, 755, 755, 846, 846, 957, 957, 1312, 1312, 1313, 1313]}}, "density_of_states": {"bin_width_cm-1": 100, "percent_of_modes": [6, 21, 19, 12, 8, 13, 9, 4, 2, 2, 0, 0, 2, 3]}, "mean_frequency_cm-1": 418, "mean_frequency_by_element_cm-1": {"Y": 181, "W": 200, "B": 922, "O": 465}, "debye_temperature_of_the_mean_frequency_K": 802, "widest_gap_cm-1": 323, "branch_groups": [{"branches": 58, "range_cm-1": [0, 540], "kinetic_energy_percent": {"O": 57, "Y": 31}}, {"branches": 12, "range_cm-1": [546, 646], "kinetic_energy_percent": {"O": 95}}, {"branches": 4, "range_cm-1": [662, 713], "kinetic_energy_percent": {"O": 84, "B": 13}}, {"branches": 2, "range_cm-1": [726, 791], "kinetic_energy_percent": {"B": 51, "O": 46}}, {"branches": 2, "range_cm-1": [833, 861], "kinetic_energy_percent": {"O": 98}}, {"branches": 2, "range_cm-1": [951, 965], "kinetic_energy_percent": {"O": 100}}, {"branches": 4, "range_cm-1": [1288, 1382], "kinetic_energy_percent": {"B": 73, "O": 27}}], "zero_point_energy_meV_per_atom": 77.7, "vibrational_free_energy_meV_per_atom": {"50 K": 78, "100 K": 76, "200 K": 68, "298 K": 52, "600 K": -29, "1000 K": -190}, "vibrational_entropy_J_per_K_mol_atoms": {"50 K": 1.0, "100 K": 4.4, "200 K": 11.8, "298 K": 18.2, "600 K": 32.5, "1000 K": 44.4}, "isochoric_heat_capacity_J_per_K_mol_atoms": {"50 K": 2.6, "100 K": 7.4, "200 K": 14.2, "298 K": 17.9, "600 K": 22.4, "1000 K": 23.9}, "isochoric_specific_heat_at_298_K_J_per_g_K": 0.414, "mean_on_site_force_constant_N_per_m": {"Y": 211, "W": 690, "B": 654, "O": 260}, "rms_displacement_along_one_axis_at_298_K_Å": {"Y": 0.068, "W": 0.058, "B": 0.072, "O": 0.084}, "rms_displacement_along_one_axis_at_0_K_Å": {"Y": 0.036, "W": 0.027, "B": 0.051, "O": 0.056}, "rms_displacement_by_axis_at_298_K_Å": {"Y": {"c": 0.066, "perpendicular to c": 0.069}, "W": {"c": 0.056, "perpendicular to c": 0.059}, "B": {"c": 0.075, "perpendicular to c": 0.071}, "O": {"c": 0.083, "perpendicular to c": 0.084}}}, "ground_state": {"method": "r²SCAN", "program": "dft", "energy_above_hull_meV_per_atom": 9, "magnetic_order": "none"}, "notes_on_the_results": {"notes": ["The zone's boundary is listed only where a wave doubles the cell. The softest mode there has 41% of its kinetic energy on Y, 41% on O and 14% on W. O moves furthest."]}, "run_times": {"this_property": ["r²SCAN single point (28 atoms, 72 k-points): 35 s on 4 vCPUs (AMD EPYC).", "r²SCAN single point, 126 runs: from 13 s (28 atoms, 72 k-points) to 43 s (56 atoms, 36 k-points) on 16 vCPUs (AMD EPYC), summing to 57 min.", "r²SCAN DFPT permittivity and Born charges with their ground state (28 atoms, 45 k-points, further k-points of its own for the field's response): 19 s on 16 vCPUs (AMD EPYC).", "phonopy, phonon spectrum and thermal properties from given force constants (28 atoms): 9 s on 4 vCPUs (AMD EPYC).", "phonopy, phonon density of states from given force constants (28 atoms): 5 s on 4 vCPUs (AMD EPYC).", "phonopy, phonon dispersion from given force constants (28 atoms): 2 s on 4 vCPUs (AMD EPYC).", "Together these used 15 vCPU-hours."]}}